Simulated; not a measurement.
{"formula": "Ca4GeAs", "space_group": "P4/mmm", "property": "Bader charges", "method": {"name": "r²SCAN, with Bader's analysis of the density", "program": "our DFT code", "known_error": "In our tests on over 100 crystals, our DFT code's and VASP's mean charges of an element differed by 0.01 e in the median, and by about 0.3 e at most, in perchlorates, where our DFT code's match a calculation with all the electrons."}, "notes": ["A Bader charge is not an oxidation state: in a salt it's usually smaller, and in an alloy it also counts how the atoms share the space.", "Our own script averages the atoms' charges, and gives any maximum of the density on a bond between two like atoms of a non-metal or metalloid to those atoms.", "Electrons between the atoms, as in an electride, count as an atom's unless the density has a maximum there."], "structure": {"cell": {"a": 5.001, "c": 7.056}, "sites": [["Ca", "4i", 0, 0.5, 0.2478], ["Ge", "1a", 0, 0, 0], ["As", "1d", 0.5, 0.5, 0.5]], "relaxed_in": "r²SCAN", "starting_structure": "a guess, made by putting other elements into a known structure and scaling its cell"}, "values": {"mean_charges_e": {"Ca": 1.32, "Ge": -2.87, "As": -2.39}, "mean_basin_volumes_Å3": {"Ca": 16.9, "Ge": 57.8, "As": 51.2}}, "ground_state": {"method": "r²SCAN", "program": "our DFT code", "energy_above_hull_meV_per_atom": 21, "magnetic_order": "none"}, "run_times": {"this_property": ["Our DFT code, r²SCAN single point with Bader charges (6 atoms, 490 k-points, spin-polarised): 67 s on 4 vCPUs (AMD EPYC)."]}}